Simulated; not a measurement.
{"formula": "RaRe2O8", "space_group": "P-3m1", "property": "band gap", "method": {"name": "HSE06, without phonons or spin–orbit coupling, but for the values that name the coupling", "program": "dft"}, "notes": ["HSE06's band edges were sought on its k-mesh, at points where the ground state's bands lie at or near their edges, and where its own levels pointed to a narrower gap. So a place that symmetry doesn't fix is usually taken from those bands, and is only rough.", "The change that spin–orbit coupling makes to the gap is from HSE06 made self-consistent with it.", "Coordinates of k are in the reciprocal axes of the conventional cell.", "The remaining notes are on the crystal's structure and ground state.", "Nearly all the compounds of Ra from which the hull is built are copies of like elements' compounds, so a missing competing phase is likelier than usual."], "caution": "The crystal's structure or ground state is in some doubt; see the notes after the results.", "values": {"band_gap_eV": 5.51, "gap_type": "indirect", "valence_top_at": "near k = (0.38, 0.23, 0.5)", "conduction_bottom_at": "A", "least_direct_gap_eV": 5.54, "least_direct_gap_at": "A", "band_gap_with_spin_orbit_eV": 5.49, "gap_type_with_spin_orbit": "indirect, but nearly direct", "least_direct_gap_with_spin_orbit_eV": 5.51}, "structure": {"cell": {"a": 6.888, "c": 4.87}, "sites": [["Ra", "1a", 0, 0, 0], ["Re", "2d", "1/3", "2/3", 0.4082], ["O", "2d", "1/3", "2/3", 0.7603], ["O", "6i", 0.1954, 0.8046, 0.2973]], "relaxed_in": "r²SCAN+rVV10", "starting_structure": "a guess, made by putting other elements into another crystal's structure, with its cell estimated from like compounds, by learned potentials and a fit to DFT's volumes"}, "ground_state": {"method": "r²SCAN+rVV10", "program": "dft", "energy_above_hull_meV_per_atom": 0, "band_gap_eV": 4.42, "band_gap_with_spin_orbit_eV": 4.39, "magnetic_order": "none"}, "notes_on_the_results": {"notes": ["The remaining notes are on the crystal's structure and ground state.", "The crystal's relaxation moved far from the starting structure."], "on_the_method": {"known_error": "In our tests on 35 oxides of early transition metals to which it gave over 4 eV, HSE06's gap was always wider than the measured one, mostly an edge of absorption, by 1.0 eV on average."}}, "run_times": {"this_property": ["HSE06 single point with band energies, 2 runs (11 atoms, 36 k-points): 12 s (bands at 1 k-point) and 25 s (bands at 3 k-points) on 16 vCPUs.", "HSE06+SOC single point with band energies (11 atoms, 36 k-points, bands at 1 k-point): 3.6 min on 32 vCPUs (Intel Xeon).", "Together these used 2.1 vCPU-hours."]}}